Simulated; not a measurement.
{"property": "nucleation of a metal on a surface: a small cluster", "metal": "Ta", "atoms": 2, "substrate": "Ru(0001), with a full layer of H in fcc hollows", "series": ["Ta clusters on Ru(0001), with a full layer of H in fcc hollows, by the number of atoms", "Clusters of 2 atoms on Ru(0001), with a full layer of H in fcc hollows, by the metal", "Clusters of 2 Ta atoms, by the substrate"], "slab": "The slab was cut from the bulk crystal, with 4 atomic layers. The lowest 2 are held at the bulk's places. Its cell has 80 atoms.", "method": "Plane-wave PAW DFT, with a dipole correction, a 3×3 k-mesh and 0.15 eV of Gaussian smearing, from which the energies are extrapolated to none. r²SCAN+rVV10 (cutoff 510 eV) chose the structures. RPBE (510 eV) and PBEsol (510 eV) relaxed those again wherever they give a value, with no wider search. All are on r²SCAN+rVV10's lattice. In the DFT code each final energy had a search for lower electronic states with collinear spins, which doesn't try every magnetic order. There is no spin–orbit, zero-point or thermal term, and no vibrations were calculated. The free atom is in each method's lowest state, which needn't be the real atom's.", "search": "The learned potentials PET-MAD-S v1.6.0 and PET-OMat-S v1.0.0 (with D3) and a third one relaxed 430 random, grown and altered starts, and any that split or came within 4.3 Å of its periodic image was dropped. r²SCAN+rVV10 at 450 eV on a 2×2 k-mesh shifted off Γ began to relax 8 of their low structures, and went on with 2, of which 2 had the full settings. A potential also chose some of the relaxations' steps, but every structure here ends on DFT's own forces (at most 0.06 eV/Å, or 0.08 in the other relaxed methods).", "definitions": "On the learned potentials most of this metal's clusters break bonds of this surface, so flat and heaped ones aren't compared. The energies are of the lowest structure that was met by relaxing clusters onto the surface, and include any reaction, so the binding against free atoms is only a lower bound. A positive binding is a gain.", "known_errors": "This method missed our own marks against measurements. In r²SCAN+rVV10, dimers' binding on metals had a median error of 47% (0.09 eV; always guessing the measured median gives 34%), too strong in 6 of 14, with the right sign in 10 of 11 changes over 0.1 eV. Lone atoms' binding, nearly all on metals, had a median error of 26% (0.53 eV; always guessing the measured median gives 15%), too strong in 21 of 26, with the right sign in 48 of 62 changes over 0.1 eV. Whether the flat cluster of six is the lower gave the observed wetting in 50 of 59 pairs, and wrongly said 'wets' in 9 and 'does not wet' in 0, while guessing that metals alone are wetted gets 50. No nitride, silica or passivated face was among these. A search of twice the effort from another seed, on 5 random pairs of this sort, ended over 0.1 eV lower for 3 of 10 structures and as much higher for 1 (by at most 0.6 eV, or 4% of that one's binding against free atoms).", "doubts": ["Some of these results are doubtful; see the notes after them."], "energies_eV": {"binding per atom, against lone adatoms": {"r²SCAN+rVV10": 0.69, "RPBE": 0.73, "PBEsol": 0.61}, "energy per atom over the bulk metal": {"r²SCAN+rVV10": 0.96, "RPBE": 0.93, "PBEsol": 1.16}, "binding per atom, against free atoms": {"r²SCAN+rVV10": 7.34, "RPBE": 6.54, "PBEsol": 7.77}}, "agreement_on_the_sign": {"binding per atom, against lone adatoms": "all 3 methods agree"}, "structures_in_r²SCAN+rVV10": {"surface_cell_ang": [[10.79, 0.0], [-5.39, 9.34]], "lowest": {"shape": "a line", "distances_between_neighbours_ang": [2.78], "each_atom's_nearest_in_the_slab_ang": ["H 1.94, H 1.94, H 1.99, Ru 2.42, Ru 2.43", "H 1.93, H 1.96, H 1.99, Ru 2.31, Ru 2.55"], "heights_over_the_clean_slab's_highest_atom_but_H_ang": [1.97, 1.95], "slab_bonds_parted": {"H–Ru": 10}, "largest_move_of_a_slab_atom_but_H_ang": 0.2, "bader_charge_e": 2.82, "atoms'_Hirshfeld_moments_muB": [0.0, 0.0], "moment_of_the_cell_muB": 0.0, "work_function_eV": 4.05, "binding_within_the_cluster_lifted_off_and_frozen_eV": 2.46, "binding_of_that_frozen_cluster_to_the_slab_eV": 12.22, "distance_to_its_periodic_image_ang": 8.0, "atoms_from_its_middle_ang": ["Ta -1.38 0.18 0.01", "Ta 1.38 -0.18 -0.01"], "nearest_slab_atoms_ang": ["H 0.15 1.09 0.77", "H -0.12 -0.94 0.99", "H 2.93 -1.42 -0.14", "H -3.11 1.16 -0.09", "H 3.25 0.67 -0.87", "Ru 0.46 -0.99 -1.98", "Ru -0.78 1.45 -1.96", "Ru -2.15 -1.00 -1.96", "Ru 1.92 1.45 -1.90", "Ru 3.26 -1.00 -1.77", "H -3.39 -1.71 -0.87", "H -0.78 2.95 -0.91", "Ru -3.44 1.38 -1.78", "H 1.89 2.92 -0.87"]}}, "lone_adatom": {"binding_against_the_free_atom_eV": {"r²SCAN+rVV10": 6.65, "RPBE": 5.81, "PBEsol": 7.16}, "in_r²SCAN+rVV10": {"each_atom's_nearest_in_the_slab_ang": ["H 2.02, H 2.04, H 2.20, Ru 2.30, Ru 2.35, Ru 2.61"], "heights_over_the_clean_slab's_highest_atom_but_H_ang": [1.79], "slab_bonds_parted": {"H–Ru": 4}, "largest_move_of_a_slab_atom_but_H_ang": 0.25, "bader_charge_e": 1.27, "atoms'_Hirshfeld_moments_muB": [0.0], "moment_of_the_cell_muB": 0.0, "work_function_eV": 4.14}}, "free_atom's_unpaired_electrons": {"r²SCAN+rVV10": 3.0, "RPBE": 3.0, "PBEsol": 3.0}, "bulk_metal_cohesive_energy_eV": {"r²SCAN+rVV10": 8.3, "RPBE": 7.48, "PBEsol": 8.93}, "clean_slab_in_r²SCAN+rVV10": {"work_function_eV": 5.06}, "notes_on_the_results": {"doubts": ["On the learned potentials, bonds of the slab parted under 100% of the clusters of four that were let down on it. Such structures are many, so a lower one may well have been missed, for the lone adatom too."]}, "run_times": ["relaxations with a learned potential, and not DFT, 3 runs (81 to 82 atoms): 4 to 14 s each on one shared H100.", "search for a cluster's structures on the learned potential PET-MAD-S v1.6.0, 2 runs (81 to 82 atoms): 574 to 1,114 s each on 8 vCPUs (AMD EPYC).", "search for a cluster's structures on the learned potential PET-OMat-S v1.0.0, 2 runs (81 to 82 atoms): 243 to 719 s each on 8 vCPUs (AMD EPYC).", "r²SCAN+rVV10 points of a first look at a cluster, in the DFT code, 14 runs (81 to 82 atoms): 98 to 428 s each on 8 vCPUs (AMD EPYC, AMD EPYC 9755, Intel Xeon).", "r²SCAN+rVV10 points of a first look at a cluster (first steps chosen on PET-MAD-S v1.6.0, corrected to them), in the DFT code, 3 runs (81 to 82 atoms): 81 to 246 s each on 8 vCPUs (AMD EPYC, Intel Xeon).", "r²SCAN+rVV10 points of a first look at a cluster (first steps chosen on PET-OMat-S v1.0.0, corrected to them), in the DFT code, 7 runs (81 to 82 atoms): 76 to 414 s each on 8 vCPUs (AMD EPYC, AMD EPYC 9755, Intel Xeon).", "r²SCAN+rVV10 points that relax a cluster, with the search for lower states (first steps chosen on PET-MAD-S v1.6.0, corrected to them), in the DFT code (82 atoms): 1,535 s on 16 vCPUs (AMD EPYC 9755).", "r²SCAN+rVV10 points that relax a cluster, with the search for lower states, in the DFT code, 5 runs (81 to 82 atoms): 867 to 3,450 s each on 16 vCPUs (AMD EPYC, Intel Xeon).", "RPBE points that relax a cluster, with the search for lower states (first steps chosen on PET-MAD-S v1.6.0, corrected to them), in the DFT code (82 atoms): 597 s on 16 vCPUs (Intel Xeon 6975P-C).", "PBEsol points that relax a cluster, with the search for lower states (first steps chosen on PET-MAD-S v1.6.0, corrected to them), in the DFT code (82 atoms): 597 s on 16 vCPUs (Intel Xeon).", "r²SCAN+rVV10 single points of a cluster lifted off its slab, with the search for lower states, in the DFT code (2 atoms): 937 s on 8 vCPUs (AMD EPYC 9755).", "r²SCAN+rVV10 relaxation of a clean slab (80 atoms): 507 s on 16 vCPUs (AMD EPYC).", "test of whether clusters break a slab's bonds, on the learned potential PET-MAD-S v1.6.0 (84 atoms): 224 s on 4 vCPUs (Intel Xeon).", "test of whether clusters break a slab's bonds, on the learned potential PET-OMat-S v1.0.0 (84 atoms): 108 s on 4 vCPUs (Intel Xeon).", "drawing of a cluster's random starts, 5 runs (81 to 83 atoms): 3 s each on 4 vCPUs (AMD EPYC, Intel Xeon).", "r²SCAN+rVV10 points that relax a cluster (first steps chosen on PET-MAD-S v1.6.0, corrected to them), in the DFT code, 2 runs (81 atoms): 62 to 86 s each on 8 vCPUs (AMD EPYC).", "r²SCAN+rVV10 points that relax a cluster (first steps chosen on PET-OMat-S v1.0.0, corrected to them), in the DFT code, 2 runs (81 atoms): 250 to 387 s each on 8 vCPUs (AMD EPYC, Intel Xeon).", "RPBE relaxation of a clean slab, 2 runs (80 atoms): 26 to 483 s each on 16 vCPUs (AMD EPYC).", "RPBE points that relax a cluster, with the search for lower states, in the DFT code, 2 runs (81 atoms): 385 to 2,012 s each on 16 vCPUs (AMD EPYC, Intel Xeon).", "PBEsol relaxation of a clean slab, 2 runs (80 atoms): 29 to 568 s each on 16 vCPUs (AMD EPYC).", "PBEsol points that relax a cluster, with the search for lower states, in the DFT code, 2 runs (81 atoms): 467 to 1,068 s each on 16 vCPUs (Intel Xeon).", "r²SCAN+rVV10 single point of a clean slab, with the search for lower states, in the DFT code (80 atoms): 492 s on 16 vCPUs (AMD EPYC).", "r²SCAN+rVV10 states of a free atom in the DFT code (1 atoms): 64 s on 8 vCPUs (AMD EPYC).", "r²SCAN+rVV10 relaxation of a bulk metal in the DFT code (1 atoms): 15 s on 8 vCPUs (AMD EPYC).", "RPBE single point of a clean slab, with the search for lower states, in the DFT code (80 atoms): 256 s on 16 vCPUs (AMD EPYC).", "RPBE states of a free atom in the DFT code (1 atoms): 22 s on 8 vCPUs (AMD EPYC).", "RPBE relaxation of a bulk metal in the DFT code (1 atoms): 14 s on 8 vCPUs (AMD EPYC).", "PBEsol single point of a clean slab, with the search for lower states, in the DFT code (80 atoms): 253 s on 16 vCPUs (AMD EPYC).", "PBEsol states of a free atom in the DFT code (1 atoms): 22 s on 8 vCPUs (AMD EPYC).", "PBEsol relaxation of a bulk metal in the DFT code (1 atoms): 12 s on 8 vCPUs (AMD EPYC)."]}